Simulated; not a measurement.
{"material": "P-3m1 Cs₂PtC₂(11-20) on Ia-3 In₂O₃(100)", "family": "junctions of semiconductors and insulators", "design": {"substrate": "In2O3", "film": "Cs2PtC2", "fit": 1}, "method": "One abrupt interface between two stoichiometric slabs in vacuum, at 0 K, with the film strained to the substrate. Indices are on the axes of each space group's standard setting. Each crystal was relaxed beforehand in r²SCAN+rVV10 in VASP. The learned potential PET-MAD ranked its faces and endings, and with D3 chose the arrangement, and but for magnetic metals and some other magnets set the film's thinning and inner displacements and each slab's far face, which DFT holds as they are. r²SCAN+rVV10 in our DFT code (PAW, 480 eV, dipole correction) relaxed up to 6 Å on each side of the interface, and the same atoms of each slab alone, for up to three pairs of endings. The values are those of the pair with the highest work of separation less the cost of its two cuts, which is the potential's less what the bare slabs gain in DFT. That pair's bare substrate is then looked up in a table, made once beforehand, of the slabs that this library's calculations relaxed for the same cut of that face. The lowest in the same cell and on the same k-mesh is taken, unless one on another mesh, or in a smaller cell that tiles this one, is clearly lower. Any with more paired anions is passed over. The table's slab is run as it stands, in this cell and on this k-mesh, and here it's 0.41 J/m² lower than the search's own. So the work of separation, the substrate's bare levels and the dipole are that slab's. The bare film is the search's own, and may not be its lowest. The field that carries the joined cell's band edges to the interface is still fitted with the search's own slab. Band edges are those of the unstrained bulk crystals in HSE06, plus any spin–orbit shift, lined up by the atoms' potentials in each slab's middle, and followed to the interface along any field there. The spin–orbit shifts of In₂O₃ and Cs₂PtC₂ are from r²SCAN in VASP.", "check_against_measurements": {"summary": "The valence offsets were compared with published measurements on 103 pairs, whatever face was measured, and the conduction offsets on 40, many of them derived from measured gaps. They were 0.91 and 0.93 eV off (root mean square). Half of the valence offsets were within 0.38 eV, but 19 missed by over 1 eV, and the worst by 3.9 eV. Sorted afterwards, those with a face that is said to be made neutral by a partly filled plane, or with a warning of a field, did no better than predicting no change, and those with a gap of over 6 eV were about 1.2 eV off. The work and the dipole are unchecked. About a fifth of the library was added after this comparison: most of its magnets, ordered alloys and semimetals, every crystal of over 24 atoms, and those with Pr, Nd or a noble gas.", "properties": {"valence offset": {"bar": "missed, with a mean error in a change of 0.92 eV, against a bar of 0.35 and 1.76 for predicting no change", "least_change_taken_as_resolved": "0.95 eV"}, "conduction offset": {"bar": "missed, with a mean error in a change of 0.70 eV, against a bar of 0.35 and 1.42 for predicting no change", "least_change_taken_as_resolved": "0.95 eV"}}}, "warnings": ["Only those faces of In₂O₃ that have small cells were tried, so it may have one of lower energy.", "Nothing tests how far the two crystals would react in time, or whether this interface could be grown. Other faces, endings or oxygen contents can give very different values."], "caution": "Some of these results are doubtful; see the notes after them.", "substrate": {"formula": "In2O3", "space_group": "Ia-3", "lattice_lengths_A": [10.15, 10.15, 10.15], "face": "(100)", "cells_in_the_ending": 1, "outer_planes_before_relaxing": "O, In₂ at 1.2 Å, In₂ at 1.5 Å, O₇ at 2.4 Å (the cut goes through a plane of O₈, and leaves it partly filled, with O)", "on_the_relaxed_bare_face": "each element's outermost atom lies at a depth of 0.0 Å for O and 1.2 Å for In", "hse06_gap_eV": 2.6, "r2scan_rvv10_gap_without_spin_orbit_coupling_eV": 1.61, "spin_orbit_coupling_included": true, "bare_ionisation_energy_eV": 8.24, "bare_electron_affinity_eV": 5.64}, "film": {"formula": "Cs2PtC2", "space_group": "P-3m1", "lattice_lengths_A": [5.638, 5.638, 5.199], "face": "(11-20)", "cells_in_the_ending": 1, "outer_planes_before_relaxing": "Cs₂PtC₂, Cs₂PtC₂ at 2.8 Å", "on_the_relaxed_bare_face": "each element's outermost atom lies at a depth of 0.0 Å for Cs, 2.1 Å for C and 2.2 Å for Pt", "note": "The lattice lengths are the unstrained crystal's, and the bare levels the strained film's.", "hse06_gap_eV": 1.51, "r2scan_rvv10_gap_without_spin_orbit_coupling_eV": 1.31, "spin_orbit_coupling_included": true, "bare_ionisation_energy_eV": 1.48, "bare_electron_affinity_eV": -0.04}, "fit": "2 cells of Cs₂PtC₂(11-20) on 1 of In₂O₃(100), with [0001] along [001], in 103.0 Å² and 240 atoms; the film is strained by +3.9% and −2.4% in the plane and −1.5% along its normal", "values": {"valence_offset_eV": null, "conduction_offset_eV": null, "work_of_separation_J_per_m2": 1.2, "shortest_distance_across_A": 2.4, "interface_dipole_eV": null, "alignment": null}, "standard_errors": {"valence_offset_eV": null, "conduction_offset_eV": null, "interface_dipole_eV": null}, "definitions": {"valence_offset_eV": "The film's valence edge less the substrate's.", "conduction_offset_eV": "The film's conduction edge less the substrate's.", "work_of_separation_J_per_m2": "The energy to part the interface into two relaxed slabs, with the film still strained.", "shortest_distance_across_A": "The shortest distance between an atom of the substrate and one of the film.", "interface_dipole_eV": "How far joining raises the film's levels against the substrate's, from where a common vacuum level puts them.", "standard_errors": "Rough allowances for tied endings, a field in a slab, charge in r²SCAN's bands or a semimetal's gap on the k-mesh. They aren't statistical, and leave out the method's own error."}, "search": ["the learned potential PET-MAD, with D3's dispersion, relaxed 64 placings of 2 pairs of endings, and has a work of separation of 1.62 J/m² for this one, against its own bare slabs", "In₂O₃ ends, before relaxing and in one cell of its face, in O, In₂ at 1.2 Å, In₂ at 1.5 Å, O₇ at 2.4 Å (the cut goes through a plane of O₈, and leaves it partly filled, with O)", "Cs₂PtC₂ ends, before relaxing and in one cell of its face, in Cs₂PtC₂, Cs₂PtC₂ at 2.8 Å"], "other_endings": null, "bonding": "shortest distance across 2.40 Å (C–In, the film's atom first); contacts within 1.17 times their covalent radii and 0.7 Å of both atoms' shortest: C–In 1.0 per nm² at 2.40 Å, Pt–In 1.9 per nm² at 2.57–2.70 Å, Cs–O 9.7 per nm² at 2.71–3.41 Å, Cs–In 1.9 per nm² at 3.47–3.48 Å", "structure": {"cell_A": [[10.15, 0.0, 0.0], [0.0, 10.15, 0.0], [0.0, 0.0, 57.6]], "symbols": "O In In In In O O O O O O O O O O O In In In In In In In In O O O O O O O O O O O O In In In In In In In In O O O O O O O O O O O O In In In In In In In In O O O O O O O O O O O O In In In In In In In In O O O O O O O O O O O O In In In In In In In In O O O O O O O O O O O O In In In In In In In In O O O O O O O O O O O O In In In In In In In In O O O O O O O O O O O In In In In O Cs Cs Pt C C Cs Cs Pt C C Cs Cs Pt C C Cs Cs Pt C C Cs Cs Pt C C Cs Cs Pt C C Cs Cs Pt C C Cs Cs Pt C C Cs Cs Pt C C Cs Cs Pt C C Cs Cs Pt C C Cs Cs Pt C C Cs Cs Pt C C Cs Cs Pt C C Cs Cs Pt C C Cs Cs Pt C C", "substrate_atoms": 160, "positions_from_the_learned_potential_A": [[9.06, 6.18, 7.28], [4.91, 7.55, 8.81], [9.81, 7.58, 8.49], [2.46, 0.05, 9.02], [8.01, 5.12, 8.7], [1.59, 8.31, 8.94], [9.25, 3.57, 9.5], [6.76, 7.0, 9.04], [3.76, 1.6, 9.39], [3.71, 6.11, 9.59], [8.89, 9.05, 9.58], [6.85, 0.97, 9.58], [6.5, 4.15, 9.77], [1.1, 1.17, 10.03], [9.12, 6.37, 10.16], [4.01, 9.01, 9.89], [7.69, 7.78, 10.89], [7.72, 2.53, 10.61], [2.57, 2.4, 10.96], [2.56, 7.49, 10.84], [5.23, 0.53, 10.72], [10.04, 4.73, 11.04], [10.08, 9.92, 11.01], [5.19, 5.23, 10.92], [9.01, 1.28, 11.9], [3.97, 3.8, 11.83], [6.16, 8.99, 11.81], [1.17, 6.22, 11.85], [3.58, 1.02, 12.21], [1.59, 8.98, 12.09], [6.66, 6.25, 12.14], [8.54, 3.94, 12.27], [3.91, 6.59, 12.29], [6.3, 1.67, 12.27], [8.94, 8.68, 12.42], [1.24, 3.5, 12.2], [2.58, 5.07, 13.08], [7.54, 0.09, 13.07], [9.78, 2.54, 13.42], [0.34, 7.61, 13.41], [5.43, 7.64, 13.37], [4.77, 2.49, 13.43], [7.59, 5.09, 13.74], [2.55, 10.12, 13.73], [6.28, 3.51, 14.5], [3.87, 8.58, 14.5], [1.2, 1.57, 14.5], [8.95, 6.64, 14.5], [6.64, 9.04, 14.59], [8.58, 1.11, 14.59], [3.51, 3.96, 14.59], [1.57, 6.19, 14.59], [1.11, 8.95, 14.96], [6.19, 6.28, 14.96], [3.96, 1.2, 14.96], [9.04, 3.87, 14.96], [2.54, 2.54, 15.93], [2.54, 7.61, 15.93], [7.61, 7.61, 15.93], [7.61, 2.54, 15.93], [0.0, 5.42, 15.93], [5.08, 9.81, 15.93], [5.08, 4.73, 15.93], [0.0, 0.34, 15.93], [3.96, 6.28, 16.9], [9.04, 8.95, 16.9], [1.11, 3.87, 16.9], [6.19, 1.2, 16.9], [8.58, 6.19, 17.27], [6.64, 3.96, 17.27], [1.57, 1.11, 17.27], [3.51, 9.04, 17.27], [8.95, 1.57, 17.36], [1.2, 6.64, 17.36], [3.87, 3.51, 17.36], [6.28, 8.58, 17.36], [7.61, 0.0, 18.13], [2.54, 5.08, 18.13], [4.73, 7.61, 18.47], [5.42, 2.54, 18.47], [0.34, 2.54, 18.47], [9.81, 7.61, 18.47], [2.54, 0.0, 18.81], [7.61, 5.08, 18.81], [1.2, 8.58, 19.58], [8.95, 3.51, 19.58], [6.28, 6.64, 19.58], [3.87, 1.57, 19.58], [1.57, 3.96, 19.67], [3.51, 6.19, 19.67], [8.58, 9.04, 19.67], [6.64, 1.11, 19.67], [6.19, 3.87, 20.04], [1.11, 1.2, 20.04], [9.04, 6.28, 20.04], [3.96, 8.95, 20.04], [7.61, 7.61, 21.01], [7.61, 2.54, 21.01], [2.54, 2.54, 21.01], [2.54, 7.61, 21.01], [5.08, 0.34, 21.01], [0.0, 4.73, 21.01], [0.0, 9.81, 21.01], [5.08, 5.42, 21.01], [9.04, 1.2, 21.98], [3.96, 3.87, 21.98], [6.19, 8.95, 21.98], [1.11, 6.28, 21.98], [3.51, 1.11, 22.34], [1.57, 9.04, 22.34], [6.64, 6.19, 22.34], [8.58, 3.96, 22.34], [3.87, 6.64, 22.43], [6.28, 1.57, 22.43], [8.95, 8.58, 22.43], [1.2, 3.51, 22.43], [2.57, 5.05, 23.17], [7.6, 0.02, 23.19], [9.81, 2.53, 23.51], [0.36, 7.63, 23.51], [5.41, 7.62, 23.53], [4.73, 2.51, 23.55], [7.56, 5.08, 23.87], [2.58, 10.08, 23.86], [6.24, 3.53, 24.69], [3.86, 8.51, 24.64], [1.21, 1.49, 24.54], [8.95, 6.67, 24.76], [6.58, 9.1, 24.73], [8.57, 1.15, 24.77], [3.51, 3.92, 24.77], [1.64, 6.21, 24.67], [1.11, 8.91, 25.09], [6.21, 6.31, 25.18], [4.01, 1.12, 25.11], [8.97, 3.92, 25.06], [2.54, 2.36, 26.01], [2.54, 7.59, 26.14], [7.65, 7.81, 26.0], [7.59, 2.6, 26.08], [0.12, 5.35, 25.83], [4.98, 9.66, 26.2], [5.04, 4.77, 26.13], [0.02, 0.33, 26.0], [3.78, 6.08, 27.2], [9.08, 9.02, 27.07], [1.03, 3.7, 26.75], [6.21, 1.11, 27.04], [6.53, 3.95, 27.53], [1.48, 1.03, 27.38], [3.46, 8.95, 27.42], [8.87, 1.76, 27.56], [0.93, 6.52, 27.38], [3.7, 3.32, 27.59], [6.47, 8.52, 27.58], [7.7, 0.02, 28.15], [2.24, 4.93, 27.96], [5.35, 2.45, 28.39], [0.49, 2.4, 28.54], [1.15, 4.11, 29.54], [6.22, 3.15, 50.32], [7.9, 9.17, 50.3], [9.58, 6.15, 49.76], [6.42, 6.17, 49.77], [7.67, 6.13, 49.76], [5.95, 7.94, 47.2], [8.17, 4.35, 47.2], [9.61, 1.07, 47.62], [6.44, 1.09, 47.59], [7.7, 1.05, 47.59], [5.97, 2.77, 44.55], [8.17, 9.51, 44.55], [9.61, 6.14, 44.55], [6.45, 6.12, 44.55], [7.69, 6.15, 44.56], [5.97, 7.84, 41.78], [8.17, 4.43, 41.78], [9.61, 1.06, 41.78], [6.45, 1.05, 41.78], [7.69, 1.08, 41.78], [5.97, 2.77, 39.0], [8.17, 9.51, 39.0], [9.61, 6.14, 39.0], [6.45, 6.12, 39.0], [7.69, 6.15, 39.0], [5.97, 7.84, 36.23], [8.17, 4.43, 36.23], [9.61, 1.06, 36.23], [6.45, 1.05, 36.22], [7.69, 1.08, 36.23], [6.56, 2.66, 33.19], [8.08, 9.08, 33.04], [9.69, 6.02, 33.37], [6.52, 5.97, 33.49], [7.77, 5.86, 33.34], [4.81, 7.7, 29.52], [8.61, 5.27, 29.65], [9.8, 1.08, 30.76], [6.64, 0.88, 30.38], [7.9, 0.86, 30.44], [1.15, 3.15, 50.32], [2.83, 9.17, 50.3], [4.51, 6.15, 49.76], [1.34, 6.17, 49.77], [2.6, 6.13, 49.76], [0.87, 7.94, 47.2], [3.09, 4.35, 47.2], [4.54, 1.07, 47.62], [1.37, 1.09, 47.59], [2.63, 1.05, 47.59], [0.89, 2.77, 44.55], [3.1, 9.51, 44.55], [4.53, 6.14, 44.55], [1.37, 6.12, 44.55], [2.62, 6.15, 44.56], [0.89, 7.84, 41.78], [3.1, 4.43, 41.78], [4.53, 1.06, 41.78], [1.37, 1.05, 41.78], [2.62, 1.08, 41.78], [0.89, 2.77, 39.0], [3.1, 9.51, 39.0], [4.53, 6.14, 39.0], [1.37, 6.12, 39.0], [2.62, 6.15, 39.0], [0.89, 7.84, 36.23], [3.1, 4.43, 36.23], [4.53, 1.06, 36.23], [1.37, 1.05, 36.22], [2.62, 1.08, 36.23], [0.73, 2.87, 33.49], [2.99, 9.51, 33.39], [4.63, 6.21, 33.7], [1.45, 6.24, 33.52], [2.69, 6.34, 33.71], [1.21, 8.78, 29.11], [3.38, 4.39, 31.19], [4.73, 1.15, 30.52], [1.58, 1.23, 30.98], [2.82, 1.26, 30.86]], "relaxed_positions_A": [[9.06, 6.18, 7.28], [4.91, 7.55, 8.81], [9.81, 7.58, 8.49], [2.46, 0.05, 9.02], [8.01, 5.12, 8.7], [1.59, 8.31, 8.94], [9.25, 3.57, 9.5], [6.76, 7.0, 9.04], [3.76, 1.6, 9.39], [3.71, 6.11, 9.59], [8.89, 9.05, 9.58], [6.85, 0.97, 9.58], [6.5, 4.15, 9.77], [1.1, 1.17, 10.03], [9.12, 6.37, 10.16], [4.01, 9.01, 9.89], [7.69, 7.78, 10.89], [7.72, 2.53, 10.61], [2.57, 2.4, 10.96], [2.56, 7.49, 10.84], [5.23, 0.53, 10.72], [10.04, 4.73, 11.04], [10.08, 9.92, 11.01], [5.19, 5.23, 10.92], [9.01, 1.28, 11.9], [3.97, 3.8, 11.83], [6.16, 8.99, 11.81], [1.17, 6.22, 11.85], [3.58, 1.02, 12.21], [1.59, 8.98, 12.09], [6.66, 6.25, 12.14], [8.54, 3.94, 12.27], [3.91, 6.59, 12.29], [6.3, 1.67, 12.27], [8.94, 8.68, 12.42], [1.24, 3.5, 12.2], [2.58, 5.07, 13.08], [7.54, 0.09, 13.07], [9.78, 2.54, 13.42], [0.34, 7.61, 13.41], [5.43, 7.64, 13.37], [4.77, 2.49, 13.43], [7.59, 5.09, 13.74], [2.55, 10.12, 13.73], [6.28, 3.51, 14.5], [3.87, 8.58, 14.5], [1.2, 1.57, 14.5], [8.95, 6.64, 14.5], [6.64, 9.04, 14.59], [8.58, 1.11, 14.59], [3.51, 3.96, 14.59], [1.57, 6.19, 14.59], [1.11, 8.95, 14.96], [6.19, 6.28, 14.96], [3.96, 1.2, 14.96], [9.04, 3.87, 14.96], [2.54, 2.54, 15.93], [2.54, 7.61, 15.93], [7.61, 7.61, 15.93], [7.61, 2.54, 15.93], [0.0, 5.42, 15.93], [5.08, 9.81, 15.93], [5.08, 4.73, 15.93], [0.0, 0.34, 15.93], [3.96, 6.28, 16.9], [9.04, 8.95, 16.9], [1.11, 3.87, 16.9], [6.19, 1.2, 16.9], [8.58, 6.19, 17.27], [6.64, 3.96, 17.27], [1.57, 1.11, 17.27], [3.51, 9.04, 17.27], [8.95, 1.57, 17.36], [1.2, 6.64, 17.36], [3.87, 3.51, 17.36], [6.28, 8.58, 17.36], [7.61, 0.0, 18.13], [2.54, 5.08, 18.13], [4.73, 7.61, 18.47], [5.42, 2.54, 18.47], [0.34, 2.54, 18.47], [9.81, 7.61, 18.47], [2.54, 0.0, 18.81], [7.61, 5.08, 18.81], [1.2, 8.58, 19.58], [8.95, 3.51, 19.58], [6.28, 6.64, 19.58], [3.87, 1.57, 19.58], [1.57, 3.96, 19.67], [3.51, 6.19, 19.67], [8.58, 9.04, 19.67], [6.64, 1.11, 19.67], [6.19, 3.87, 20.04], [1.11, 1.2, 20.04], [9.04, 6.28, 20.04], [3.96, 8.95, 20.04], [7.61, 7.61, 21.01], [7.61, 2.54, 21.01], [2.54, 2.54, 21.01], [2.54, 7.61, 21.01], [5.08, 0.34, 21.01], [0.0, 4.73, 21.01], [0.0, 9.81, 21.01], [5.08, 5.42, 21.01], [9.04, 1.2, 21.98], [3.96, 3.87, 21.98], [6.19, 8.95, 21.98], [1.11, 6.28, 21.98], [3.51, 1.11, 22.34], [1.57, 9.04, 22.34], [6.64, 6.19, 22.34], [8.58, 3.96, 22.34], [3.87, 6.64, 22.43], [6.28, 1.57, 22.43], [8.95, 8.58, 22.43], [1.2, 3.51, 22.43], [2.57, 5.05, 23.18], [7.6, 0.02, 23.2], [9.81, 2.53, 23.53], [0.36, 7.63, 23.53], [5.41, 7.62, 23.55], [4.73, 2.51, 23.56], [7.56, 5.08, 23.89], [2.58, 10.08, 23.88], [6.24, 3.53, 24.69], [3.86, 8.5, 24.65], [1.21, 1.49, 24.54], [8.94, 6.67, 24.75], [6.59, 9.09, 24.73], [8.56, 1.15, 24.76], [3.51, 3.92, 24.76], [1.63, 6.21, 24.66], [1.11, 8.92, 25.09], [6.21, 6.3, 25.18], [4.02, 1.11, 25.1], [8.97, 3.92, 25.07], [2.55, 2.35, 26.02], [2.53, 7.59, 26.15], [7.65, 7.8, 26.02], [7.59, 2.59, 26.1], [0.11, 5.36, 25.84], [4.99, 9.65, 26.23], [5.03, 4.75, 26.14], [0.02, 0.34, 26.03], [3.78, 6.08, 27.17], [9.07, 9.02, 27.07], [1.04, 3.7, 26.75], [6.21, 1.11, 27.05], [6.54, 3.93, 27.54], [1.51, 1.03, 27.37], [3.46, 8.95, 27.42], [8.9, 1.73, 27.54], [0.94, 6.53, 27.37], [3.72, 3.33, 27.55], [6.46, 8.52, 27.59], [7.71, 0.02, 28.17], [2.25, 4.94, 27.98], [5.35, 2.44, 28.42], [0.51, 2.39, 28.55], [1.14, 4.14, 29.52], [6.18, 3.2, 50.23], [7.86, 9.22, 50.21], [9.54, 6.21, 49.68], [6.38, 6.23, 49.68], [7.63, 6.19, 49.68], [5.91, 8.0, 47.11], [8.13, 4.41, 47.12], [9.57, 1.13, 47.53], [6.4, 1.15, 47.5], [7.66, 1.11, 47.5], [5.93, 2.83, 44.47], [8.13, 9.57, 44.47], [9.57, 6.2, 44.47], [6.41, 6.18, 44.47], [7.65, 6.21, 44.47], [5.93, 7.9, 41.69], [8.13, 4.49, 41.69], [9.57, 1.12, 41.69], [6.41, 1.11, 41.69], [7.65, 1.14, 41.7], [5.93, 2.83, 38.92], [8.13, 9.57, 38.92], [9.57, 6.2, 38.92], [6.41, 6.18, 38.92], [7.65, 6.21, 38.92], [5.93, 7.9, 36.14], [8.13, 4.49, 36.14], [9.57, 1.12, 36.14], [6.41, 1.11, 36.14], [7.65, 1.14, 36.15], [6.44, 2.74, 33.24], [8.1, 9.15, 33.22], [9.81, 6.07, 33.26], [6.63, 6.06, 33.28], [7.89, 5.94, 33.16], [4.84, 7.65, 29.58], [8.67, 5.36, 29.78], [9.74, 1.05, 30.71], [6.58, 0.84, 30.37], [7.85, 0.85, 30.42], [1.11, 3.2, 50.23], [2.79, 9.22, 50.21], [4.47, 6.21, 49.68], [1.3, 6.23, 49.68], [2.56, 6.19, 49.68], [0.83, 8.0, 47.11], [3.05, 4.41, 47.12], [4.49, 1.13, 47.53], [1.33, 1.15, 47.5], [2.59, 1.11, 47.5], [0.85, 2.83, 44.47], [3.06, 9.57, 44.47], [4.49, 6.2, 44.47], [1.33, 6.18, 44.47], [2.58, 6.21, 44.47], [0.85, 7.9, 41.69], [3.06, 4.49, 41.69], [4.49, 1.12, 41.69], [1.33, 1.11, 41.69], [2.58, 1.14, 41.7], [0.85, 2.83, 38.92], [3.06, 9.57, 38.92], [4.49, 6.2, 38.92], [1.33, 6.18, 38.92], [2.58, 6.21, 38.92], [0.85, 7.9, 36.14], [3.06, 4.49, 36.14], [4.49, 1.12, 36.14], [1.33, 1.11, 36.14], [2.58, 1.14, 36.15], [0.68, 2.89, 33.49], [3.0, 9.52, 33.41], [4.74, 6.28, 33.53], [1.56, 6.28, 33.45], [2.81, 6.38, 33.61], [1.23, 8.72, 29.17], [3.3, 4.38, 31.24], [4.68, 1.09, 30.5], [1.51, 1.23, 30.9], [2.76, 1.25, 30.78]], "largest_force_eV_per_A": 0.028}, "notes_on_the_results": {"warnings": ["The slab of In₂O₃ carries a field. The values are less sure for that.", "Alone, the slab of In₂O₃ has states deep in its gap, as a face that isn't fully reconstructed does. Its bare levels, the dipole and the work may therefore be far from a real surface's, and so may the line-up where the crystals hardly bond.", "The slab of Cs₂PtC₂ carries a field. The values are less sure for that.", "In the slab of Cs₂PtC₂, the elements' potentials have shifted from the bulk's by amounts that differ by 0.37 eV, and their mean places its edges.", "Alone, the slab of Cs₂PtC₂ has states deep in its gap, as a face that isn't fully reconstructed does. Its bare levels, the dipole and the work may therefore be far from a real surface's, and so may the line-up where the crystals hardly bond.", "The joined cell has rearranged, moving an atom of Cs in Cs₂PtC₂ by 1.7 Å, and another search could end elsewhere.", "Alone, the slab of In₂O₃ has rearranged, moving an atom of O by 2.9 Å. Its bare levels are that slab's, and the work is measured against it.", "Alone, the slab of Cs₂PtC₂ has rearranged, moving an atom of Cs by 3.3 Å. Its bare levels are that slab's, and the work is measured against it.", "The method joins the film to the table's slab again only where under 0.5 J/m² of work is left, so this joined cell is the search's own, and may not be the lowest. A lower one would have a higher work, and could have another line-up and dipole.", "The comparison with measurements had each search's own bare slabs and joined cell, so it doesn't test a work that is found this way."], "why_null": "Values of valence_offset_eV, conduction_offset_eV, interface_dipole_eV, alignment and other_endings that aren't known to be sound are left out."}, "run_times": ["structure search with the learned potential PET-MAD and D3 (240 atoms): 1,537 s on 16 vCPUs (AMD EPYC).", "r²SCAN+rVV10 potentials and edges of a bulk crystal in our DFT code, 2 runs (5 to 40 atoms): 6 to 42 s each on 16 vCPUs (AMD EPYC, Intel Xeon).", "HSE06 band edges of a bulk crystal in our DFT code (40 atoms): 15 s on 60 vCPUs (AMD EPYC).", "HSE06 band edges of a bulk crystal in our DFT code (5 atoms): 8 s on 16 vCPUs (AMD EPYC).", "r²SCAN+rVV10 relaxation of a slab in our DFT code, 5 runs (80 to 240 atoms): 204 to 831 s each on 16 vCPUs (AMD EPYC, Intel Xeon).", "r²SCAN+rVV10 single point of a slab in our DFT code, 5 runs (80 to 240 atoms): 36 to 252 s each on 16 vCPUs (AMD EPYC, Intel Xeon).", "r²SCAN+rVV10 single point of the table's slab in our DFT code (160 atoms): 185 s on 16 vCPUs (Intel Xeon).", "HSE06 band edges of In₂O₃, at listed points and over the zone, in our DFT code (40 atoms): 23 s on 16 vCPUs (Intel Xeon).", "HSE06 band edges of Cs₂PtC₂, at listed points and over the zone, in our DFT code (5 atoms): 14 s on 16 vCPUs (Intel Xeon)."]}